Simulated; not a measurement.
{"formula": "Ra2CuCl6", "space_group": "P2_1/c", "property": "band gap", "method": {"name": "HSE06, without phonons or spin–orbit coupling, but for the values that name the coupling", "program": "dft", "known_error": "In our tests on 44 magnetic insulators of 3d metals, HSE06 missed the measured gap, mostly an edge of absorption, by 0.7 eV on average, and was usually too wide."}, "notes": ["The least direct gap is taken within one spin.", "Excitations within a partly filled d shell can absorb light far below this gap.", "That is with the moments along c, and is only an estimate, since a magnet's band edges may be other states in the two methods.", "The remaining notes are on the crystal's structure and ground state.", "Nearly all the compounds of Ra from which the hull is built are copies of like elements' compounds, so a missing competing phase is likelier than usual.", "r²SCAN+rVV10 can choose the wrong magnetic order, or give one to a crystal that really has none."], "caution": "The crystal's structure or ground state is in some doubt; see the notes after the results.", "structure": {"cell": {"a": 6.469, "b": 8.33, "c": 11.493, "beta": 122.83}, "sites": [["Ra", "4e", 0.2891, 0.1088, 0.7353], ["Cu", "2a", 0, 0, 0], ["Cl", "4e", 0.1626, 0.01, 0.2335], ["Cl", "4e", 0.2265, 0.6901, 0.046], ["Cl", "4e", 0.3358, 0.1456, 0.0331]], "relaxed_in": "r²SCAN+rVV10", "starting_structure": "a guess, made by putting other elements into another crystal's structure, with its cell estimated from like compounds, by learned potentials and a fit to DFT's volumes"}, "values": {"band_gap_eV": 2.91, "gap_type": "between opposite spins", "valence_top_at": "Γ", "conduction_bottom_at": "Γ", "least_direct_gap_eV": 3.02, "least_direct_gap_at": "Γ", "band_gap_with_spin_orbit_eV": 2.9, "sizes_of_the_largest_moments_within_atomic_spheres_μB": {"Cu": 0.67}}, "ground_state": {"method": "r²SCAN+rVV10", "program": "dft", "energy_above_hull_meV_per_atom": 13, "band_gap_eV": 1.2, "band_gap_with_spin_orbit_eV": 1.2, "magnetic_order": "ferromagnetic", "kind_of_order_is_decided_in_this_method": false}, "notes_on_the_results": {"notes": ["The valence top is in the majority spin, and the conduction bottom in the other.", "The gap with spin–orbit coupling is HSE06's, less the 0.01 eV that the coupling takes from the gap in r²SCAN+rVV10 on this structure.", "The remaining notes are on the crystal's structure and ground state.", "Started from a learned potential's guess instead, DFT relaxes the crystal into another form, with space group P4_2/mnm and 25.32 Å³ per atom, which is 6 meV per atom lower, and which the energy above the hull doesn't count.", "The magnetic order is undecided, since the lowest states are too close to rank with confidence."]}, "run_times": {"this_property": ["HSE06 single point (18 atoms, 12 k-points, spin-polarised): 37 s on 32 vCPUs (Intel Xeon)."]}}